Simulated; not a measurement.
{"material": "amorphous Si₈₃Y₁₂La₅ oxynitride with 28% N", "family": "silicate, aluminate and oxynitride glasses", "design": {"Al": 0, "Mg": 0, "Sr": 0, "La": 5, "Y": 12, "Sc": 0, "Ta": 0, "Ti": 0, "nitrogen": 28}, "nominal_atomic_percent": {"Si": 30.97, "Y": 4.48, "La": 1.87, "O": 45.13, "N": 17.55}, "method": "One small cell of this glass, which a learned potential quenched from the melt. r²SCAN in the DFT code relaxed the atoms without spin, in a cell whose volume the potential had set, and HSE06 was run on the result. A gap lies between a cell's highest filled and lowest empty levels at Γ, so tail and defect states count. The formation energy is from the elements' crystals and O₂ and N₂ molecules, with no correction. The quench is many orders of magnitude faster than any real melt's, and the glass has no hydrogen or pores, so a deposited film may be denser or lighter. This composition may crystallise, unmix or lose nitrogen when it is really melted.", "check_against_measurements": "None of these values has been checked against measurements.", "atoms_in_the_cell": {"La": 1, "N": 14, "O": 35, "Si": 25, "Y": 3}, "shows_crystalline_order": false, "formation_energy_ev_per_atom": -2.416, "r2scan_gap_ev": 4.239, "hse06_gap_ev": 5.178, "relaxation": {"converged": true, "steps": 6, "energy_change_ev": -0.111, "largest_force_left_ev_per_angstrom": 0.046}, "structure_from_the_learned_potential": {"cubic_cell_side_angstrom": 10.138, "positions_angstrom": {"La": [[5.516, 1.53, 2.956]], "N": [[7.991, 7.889, 4.554], [9.98, 9.98, 3.399], [8.491, 4.03, 6.625], [4.694, 8.215, 1.377], [9.528, 2.647, 4.325], [2.496, 8.708, 3.47], [4.248, 5.569, 7.681], [7.006, 3.436, 1.469], [0.203, 9.689, 9.097], [6.927, 6.26, 2.539], [2.013, 4.535, 9.085], [5.495, 8.441, 3.651], [2.142, 1.439, 2.537], [9.392, 5.334, 4.036]], "O": [[6.382, 9.58, 6.03], [7.112, 4.029, 4.144], [0.436, 7.923, 5.03], [1.201, 1.951, 7.923], [0.701, 5.124, 1.277], [2.283, 4.383, 3.384], [5.689, 7.163, 6.106], [4.839, 1.35, 5.087], [2.296, 3.883, 6.51], [9.536, 7.342, 2.436], [1.582, 8.124, 7.372], [2.904, 8.696, 9.409], [7.22, 6.143, 7.913], [6.798, 1.899, 6.743], [9.022, 0.111, 5.614], [0.714, 7.152, 9.742], [3.618, 6.456, 3.108], [9.734, 6.432, 6.946], [4.782, 0.522, 7.777], [1.364, 9.616, 1.297], [0.603, 1.833, 0.281], [5.527, 1.802, 10.044], [7.336, 8.769, 1.401], [8.827, 1.782, 8.436], [7.508, 0.957, 3.552], [4.868, 4.318, 10.061], [4.949, 4.146, 2.791], [3.692, 2.76, 8.289], [3.406, 6.35, 0.085], [3.132, 0.987, 10.027], [5.329, 7.65, 8.876], [9.44, 5.047, 9.056], [7.014, 3.552, 8.784], [4.269, 4.882, 5.106], [2.134, 6.242, 5.739]], "Si": [[8.642, 4.01, 4.84], [8.422, 6.596, 3.416], [0.901, 7.123, 6.353], [0.113, 1.203, 8.888], [6.381, 8.264, 5.11], [1.909, 1.007, 0.911], [3.684, 5.081, 9.264], [5.631, 0.833, 6.377], [2.155, 3.228, 7.962], [9.341, 8.937, 4.69], [3.783, 4.899, 3.582], [6.597, 4.539, 2.644], [1.361, 8.481, 8.929], [6.194, 3.346, 0.024], [6.238, 7.875, 2.13], [8.964, 1.094, 4.235], [0.697, 5.451, 9.83], [4.118, 7.796, 9.979], [4.309, 1.446, 9.01], [3.273, 5.17, 6.321], [7.818, 2.765, 7.613], [8.664, 5.415, 7.644], [3.944, 8.09, 2.969], [5.671, 6.618, 7.639], [1.551, 9.989, 2.981]], "Y": [[0.622, 3.29, 2.549], [9.385, 8.907, 0.964], [1.261, 6.473, 3.24]]}}, "structure_relaxed_by_dft": {"cubic_cell_side_angstrom": 10.138, "positions_angstrom": {"La": [[5.492, 1.5, 3.015]], "N": [[7.985, 7.905, 4.542], [9.952, 9.976, 3.376], [8.497, 4.021, 6.623], [4.693, 8.193, 1.388], [9.525, 2.646, 4.305], [2.477, 8.724, 3.446], [4.256, 5.567, 7.684], [7.04, 3.457, 1.459], [0.216, 9.69, 9.064], [6.93, 6.265, 2.556], [2.021, 4.521, 9.097], [5.48, 8.443, 3.669], [2.09, 1.446, 2.505], [9.388, 5.355, 4.056]], "O": [[6.385, 9.564, 6.059], [7.119, 4.01, 4.133], [0.438, 7.955, 5.05], [1.187, 1.966, 7.886], [0.701, 5.134, 1.272], [2.279, 4.403, 3.392], [5.712, 7.147, 6.109], [4.802, 1.312, 5.129], [2.303, 3.895, 6.501], [9.537, 7.341, 2.428], [1.613, 8.101, 7.38], [2.918, 8.688, 9.417], [7.24, 6.139, 7.922], [6.794, 1.888, 6.737], [9.036, 0.119, 5.616], [0.732, 7.15, 9.725], [3.601, 6.467, 3.107], [9.743, 6.429, 6.952], [4.793, 0.516, 7.808], [1.36, 9.597, 1.271], [0.581, 1.821, 0.261], [5.528, 1.825, 10.043], [7.317, 8.801, 1.439], [8.819, 1.768, 8.425], [7.484, 0.943, 3.6], [4.892, 4.33, 10.058], [4.946, 4.165, 2.764], [3.694, 2.763, 8.282], [3.415, 6.342, 0.071], [3.13, 0.997, 10.024], [5.344, 7.634, 8.884], [9.46, 5.038, 9.056], [7.021, 3.551, 8.777], [4.278, 4.904, 5.098], [2.128, 6.245, 5.729]], "Si": [[8.647, 4.01, 4.831], [8.42, 6.607, 3.417], [0.91, 7.128, 6.357], [0.12, 1.202, 8.851], [6.379, 8.269, 5.119], [1.886, 0.986, 0.885], [3.689, 5.061, 9.265], [5.63, 0.809, 6.401], [2.163, 3.228, 7.953], [9.333, 8.945, 4.697], [3.786, 4.918, 3.57], [6.602, 4.537, 2.645], [1.375, 8.482, 8.927], [6.211, 3.349, 0.031], [6.235, 7.881, 2.154], [8.95, 1.1, 4.241], [0.711, 5.458, 9.834], [4.129, 7.78, 9.982], [4.316, 1.463, 9.018], [3.282, 5.18, 6.317], [7.81, 2.757, 7.606], [8.681, 5.403, 7.649], [3.931, 8.101, 2.979], [5.687, 6.61, 7.639], [1.522, 9.992, 2.946]], "Y": [[0.626, 3.275, 2.539], [9.346, 8.923, 0.98], [1.253, 6.475, 3.253]]}}, "run_times": ["a learned potential's quench at 7 K/ps in LAMMPS, 4 melts to a run, 4 runs (397 to 402 atoms): 4,838 to 4,909 s each on 4 vCPUs (AMD EPYC).", "a learned potential's quench of 6 small cells in LAMMPS (80 atoms): 292 s on 4 vCPUs (AMD EPYC).", "r²SCAN relaxation, 6 runs (78 to 81 atoms): 20 to 56 s each on 16 vCPUs (AMD EPYC, Intel Xeon).", "r²SCAN single point, 6 runs (78 to 81 atoms): 5 to 23 s each on 16 vCPUs (AMD EPYC, Intel Xeon).", "HSE06 single point, 6 runs (78 to 81 atoms): 11 to 23 s each on 16 vCPUs (AMD EPYC, Intel Xeon)."]}